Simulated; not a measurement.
{"formula": "La6MnGe2S14", "space_group": "P3", "property": "magnetic ground state among collinear orders", "method": {"name": "r²SCAN", "program": "dft", "known_error": "On insulators without a U in our tests, it told rightly whether a magnet has a net moment or is an antiferromagnet in 124 of 135, missed measured ordered moments by 0.4 μB on average, and gave an order to 9 of 22 that really have none. Its competing phases and elements may have used one too. Put on one zero, their energies agreed within 0.13 meV per atom in nine of ten, but about one magnetic run in fifty ended in another state."}, "notes": ["The moments are spins alone, and a site's is that within a sphere whose radius is about 0.4 of its atom's shortest bond.", "A label such as S5 counts that element's sites, in the structure's order."], "caution": "Some of these results are doubtful; see the notes after them.", "structure": {"cell": {"a": 10.392, "c": 5.843}, "sites": [["La", "3d", 0.1245, 0.3567, 0], ["La", "3d", 0.3563, 0.2307, 0.5061], ["Mn", "1a", 0, 0, 0.2395], ["Ge", "1b", "1/3", "2/3", 0.5827], ["Ge", "1c", "2/3", "1/3", 0.0909], ["S", "1b", "1/3", "2/3", 0.2103], ["S", "1c", "2/3", "1/3", 0.7178], ["S", "3d", 0.0864, 0.2436, 0.4753], ["S", "3d", 0.1089, 0.5883, 0.732], ["S", "3d", 0.2435, 0.1595, 0], ["S", "3d", 0.5216, 0.1084, 0.2381]], "relaxed_in": "r²SCAN", "starting_structure": "a guess, made by putting other elements into another crystal's structure, and relaxing or resizing it with learned potentials"}, "values": {"magnetic_order": "antiferromagnetic", "kind_of_order_is_decided_in_this_method": true, "net_moment_μB_per_formula_unit": 0.0, "site_moments_μB": {"Mn": [4.33, -4.33], "S5": [0.03, -0.03]}, "list_of_orders": [{"order": "the ground state's order (spins opposed in all of the Mn–Mn pairs at 5.84 Å and 2/3 at 10.39 Å)", "energy_meV_per_magnetic_atom": -0.9}, {"order": "spins opposed in all of the Mn–Mn pairs at 5.84 Å and none at 10.39 Å", "energy_meV_per_magnetic_atom": -0.9}, {"order": "spins opposed in none of the Mn–Mn pairs at 5.84 Å and 2/3 at 10.39 Å", "energy_meV_per_magnetic_atom": -0.1}, {"order": "parallel spins", "energy_meV_per_magnetic_atom": 0}]}, "ground_state": {"method": "r²SCAN", "program": "dft", "energy_above_hull_meV_per_atom": 0}, "notes_on_the_results": {"notes": ["By their coarse meshes of k-points, the list's energies can be several meV off.", "The lowest orders that were compared lie within 1 meV per magnetic atom of each other, so in this method the crystal would order only below about 10 K, if at all, unless other pairs of spins couple more strongly.", "Spins are opposed in all of the Mn–Mn pairs at 5.84 Å. The spins form alternating (011) layers, 4.9 Å apart.", "This is the lowest state found from four collinear starts. The list's distances and energies, per Mn, are from rougher runs with fewer k-points, on the structure relaxed from parallel spins. With the full k-points, and relaxed only where that promised a gain, this state lies 0.9 meV per Mn below parallel spins. Relaxing this order promised next to no gain, so its structure is the one to which the parallel start relaxed.", "Without a U, the gap in r²SCAN of a compound with moments on an open d shell can be several times too narrow."]}}